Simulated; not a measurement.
{"subject": "a clean grain boundary", "material": "Si (diamond)", "boundary": "Σ37 (743)[-111] symmetric tilt boundary", "method": "Plane-wave PAW DFT in our DFT code, at 0 K, without vibrations or spin–orbit coupling. The cell is a periodic bicrystal of 192 atoms, with two equivalent boundaries about 15 Å apart. r²SCAN relaxed its atoms (to 0.01 eV/Å, from a shaken start in place of the program's test for saddles) and its third vector, with the other two held at r²SCAN's bulk lattice. The boundary's energy is the bicrystal's excess over the perfect crystal, on the same k-points in the plane. The work of separation is the energy to part one boundary into two faces in the same repeat, so it has no plastic work and no larger reconstruction. The faces are as the cut leaves them, and may keep part of the boundary. r²SCAN relaxed the faces on a coarser mesh, and their energy is on the bicrystal's. The values in HSE06 and PBEsol are single points on r²SCAN's structures, scaled evenly to each method's own bulk volume. The bicrystal's mesh has 4 k-points (3 in HSE06), a Gaussian smearing of 0.01 eV is extrapolated to none, and the smooth cutoff's middle is 450 eV in r²SCAN, 300 eV in HSE06 and 450 eV in PBEsol. The search for lower electronic states was on for these energies.", "search": "Potentials only proposed the structures. 5,079 trials, many with annealing, varied the grains' slide and the boundary's number of atoms, in one coincidence cell alone. Most ran on Tersoff's and Kumagai's potentials for silicon, scaled to this lattice, and the learned potential PET-MAD ranked the best. The first two searches, which were independent, did not end on the same energy. r²SCAN relaxed 4 candidates, and this is the lowest that ended soundly, or the simplest within 0.003 J/m² plus 0.7% of it. The cut is the weakest that the potential found among 125 flat and wavy ones, with the two weakest compared in r²SCAN.", "lab_check": "Our energies of semiconductors' boundaries have no lab check, as we found no usable measurement in Si or Ge.", "our_tests": "These are of samples from all our crystals. Of 62 boundaries searched again, about three times as long and from other seeds, 4 fell by 3 to 5% in energy and no other by over 1%. In 30, grains 1.7 times as thick changed the energy by 1.3% on average (at most 6.5%), and the excess volume by 0.03 Å (10% of its mean). Relaxing 13 again, with no symmetry and the program's own tolerances and test for saddles, left 12 within 0.5%, while one grain of the other transformed. On six, VASP's r²SCAN was within 3% of our DFT code's in the work of separation, and in the energy within 4%, or 0.003 J/m² for a twin of 0.02.", "doubts": ["Its work of separation is an upper bound, as a larger repeat or a further search may find a weaker cut.", "Some of these results are doubtful; see the notes after them."], "geometry": {"relation": "The upper grain is the lower one turned by 180° about the boundary's normal.", "disorientation_deg": 50.6, "lower_grain's_directions": {"x": "[-111]", "y": "[1 -10 11]"}, "r²SCAN_lattice_constants_A": [5.444, 5.444, 5.444], "in_series": ["symmetric tilt about [-111], at 50.6° (the tilt angle, which is 0° on (110))"]}, "boundary_energy_J_m2": {"r²SCAN": 0.888, "HSE06": 0.88, "PBEsol": 0.754}, "work_of_separation_J_m2": {"r²SCAN": 2.44, "HSE06": 2.47, "PBEsol": 2.32}, "agreement": "The methods agree on the sign of the boundary's energy, and span 15% of r²SCAN's value. The methods agree on the sign of the work of separation, and span 6% of r²SCAN's value.", "r²SCAN_plain_faces": {"about": "r²SCAN relaxed the perfect crystal's slab, 14 Å thick or more and in its smallest repeat, at the flat cut on this plane that the potential found weakest. Where the grains' planes differ, it's the mean of their two slabs. The work to those faces is the work of that cleaving less the boundary's energy.", "work_of_cleaving_the_perfect_crystal_J_m2": 3.28, "work_of_separation_to_those_faces_J_m2": 2.39}, "r²SCAN_form": {"about": "A bond joins atoms within 2.95 Å. An atom is disturbed if its nearest shells, of twelve or more atoms, lie, as a root mean square, over a tenth of the shortest bond from their places in either grain. A hole's radius is the distance from its middle to the nearest nucleus. Counts are for one boundary.", "excess_volume_A3_per_A2": 0.11, "repeat_in_coincidence_cells": 1, "repeat's_area_A2": 127.5, "the_boundary's_plane_is": "no mirror or glide plane", "disturbed_atoms_per_nm2": 40.0, "net_bonds_missing_per_nm2": 0.0, "bonds_cut_in_separation_per_nm2": 9.4, "shortest_distances_A": {"bicrystal": {"Si–Si": 2.27}, "bulk": {"Si–Si": 2.36}}, "roomiest_hole's_radius_A": {"bicrystal": 2.88, "bulk": 2.36}}, "r²SCAN_sites": {"about": "The 12 most disturbed of the boundary's unlike sites, and then the bulk's.", "columns": ["element", "height_over_the_boundary_A", "in_each_repeat", "bonds", "shortest_bond_A", "mean_bond_A", "voronoi_volume_A3"], "rows": [["Si", 1.23, 1, 4, 2.3, 2.37, 19.9], ["Si", 0.48, 1, 4, 2.31, 2.36, 20.5], ["Si", -0.37, 1, 4, 2.32, 2.37, 20.6], ["Si", -0.37, 1, 4, 2.38, 2.4, 22.5], ["Si", 1.3, 1, 4, 2.27, 2.34, 18.5], ["Si", -0.23, 1, 4, 2.35, 2.45, 24.1], ["Si", -0.41, 1, 4, 2.28, 2.33, 20.0], ["Si", -0.74, 1, 4, 2.3, 2.34, 20.0], ["Si", 0.74, 1, 4, 2.29, 2.33, 19.5], ["Si", -0.61, 1, 4, 2.35, 2.37, 21.1], ["Si", -1.48, 1, 4, 2.29, 2.31, 19.4], ["Si", -1.25, 1, 4, 2.31, 2.32, 20.3], ["Si", "bulk", null, 4, 2.36, 2.36, 20.2]]}, "band_edges_eV": {"about": "The bicrystal's levels are of its sampled k-points alone, which can miss their extremes by tenths of an eV, and a level within about 0.05 eV of an edge can't be told from it. The grains' edges are the perfect crystal's, aligned by the potentials at the atoms in their middles, and where the grains differ, the edge nearer to midgap is taken, and their offset alone narrows the cell's gap. A level beyond its edge, or a gap wider than the crystal's, comes from that sampling or the thin grains, and means only that no level was found in the gap there.", "r²SCAN": {"gap": 1.0, "the_perfect_crystal's_gap": 0.8, "highest_filled_level_over_the_valence_edge": -0.11, "lowest_empty_level_over_the_conduction_edge": 0.1}, "HSE06": {"gap": 1.4, "the_perfect_crystal's_gap": 1.14, "highest_filled_level_over_the_valence_edge": -0.1, "lowest_empty_level_over_the_conduction_edge": 0.16}, "PBEsol": {"gap": 0.73, "the_perfect_crystal's_gap": 0.5, "highest_filled_level_over_the_valence_edge": -0.11, "lowest_empty_level_over_the_conduction_edge": 0.13}}, "r²SCAN_other_forms": [{"repeat_in_coincidence_cells": 1, "boundary_energy_J_m2": 0.93, "excess_volume_A3_per_A2": 0.18}, {"repeat_in_coincidence_cells": 1, "boundary_energy_J_m2": 0.934, "excess_volume_A3_per_A2": 0.2}], "r²SCAN_structure": {"about": "The relaxed bicrystal, in Cartesian Å. One boundary lies at z = 15.30, and the other at about 0.", "cell": [[9.43, 0.0, 0.0], [-3.143, 13.52, 0.0], [0.0, 0.0, 30.593]], "atoms": ["Si 1.06 4.25 0.48", "Si 8.21 3.59 0.74", "Si 4.97 13.18 0.82", "Si 5.12 9.45 0.86", "Si 5.00 5.47 0.90", "Si -2.18 10.48 1.23", "Si 7.29 5.66 1.23", "Si -2.23 12.92 1.30", "Si 5.02 1.57 1.62", "Si 7.36 1.67 1.74", "Si 1.82 11.36 1.91", "Si 4.13 11.32 1.94", "Si 1.89 7.53 1.95", "Si 4.28 7.51 1.98", "Si 4.28 3.70 2.37", "Si 1.96 3.80 2.56", "Si 1.11 13.35 3.01", "Si 1.09 9.48 3.08", "Si -1.23 9.68 3.21", "Si -1.22 13.45 3.26", "Si -1.23 5.82 3.41", "Si 1.15 5.82 3.44", "Si 1.10 2.01 3.87", "Si 8.17 1.87 3.90", "Si 5.03 11.52 4.15", "Si 5.00 7.68 4.30", "Si 7.36 7.79 4.36", "Si -2.03 11.57 4.37", "Si 5.07 3.91 4.64", "Si 7.42 3.96 4.67", "Si 7.41 0.02 5.13", "Si 5.06 0.04 5.19", "Si 1.88 9.70 5.34", "Si 4.24 9.67 5.36", "Si 4.26 5.90 5.66", "Si 1.90 5.96 5.69", "Si 4.27 2.13 5.99", "Si 1.91 2.17 6.06", "Si 1.10 11.69 6.39", "Si -1.25 11.75 6.52", "Si -1.26 7.95 6.59", "Si 1.10 7.93 6.69", "Si 8.20 4.13 6.88", "Si 1.13 4.16 7.01", "Si 1.11 0.31 7.29", "Si 8.19 0.25 7.31", "Si 5.02 9.85 7.60", "Si -2.05 9.88 7.65", "Si 7.41 6.11 7.85", "Si 5.05 6.08 7.93", "Si 7.41 2.32 8.14", "Si 5.05 2.33 8.23", "Si 4.25 11.89 8.50", "Si 1.90 11.88 8.60", "Si 1.89 8.08 8.95", "Si 4.25 8.06 8.95", "Si 1.92 4.33 9.25", "Si 4.27 4.31 9.31", "Si 4.24 0.45 9.40", "Si 1.89 0.48 9.47", "Si -1.26 10.07 9.83", "Si 1.09 10.06 9.93", "Si -1.22 6.28 10.05", "Si 1.14 6.28 10.30", "Si 8.20 2.54 10.33", "Si 1.13 2.47 10.46", "Si -2.03 12.12 10.66", "Si 5.04 12.09 10.67", "Si 7.39 8.22 11.03", "Si 5.03 8.24 11.22", "Si 7.39 4.53 11.34", "Si 7.39 0.66 11.40", "Si 5.06 0.65 11.57", "Si 5.05 4.50 11.61", "Si 4.20 10.31 11.99", "Si 1.88 10.20 12.19", "Si 1.90 6.42 12.63", "Si 1.92 2.61 12.69", "Si 4.27 6.51 12.72", "Si 4.27 2.56 12.76", "Si -1.11 12.35 12.78", "Si 1.22 12.35 12.86", "Si -1.25 8.40 13.20", "Si 8.27 0.97 13.49", "Si 8.13 4.75 13.55", "Si 1.10 8.40 13.65", "Si 1.05 4.50 13.78", "Si 1.14 0.72 13.79", "Si -2.00 10.50 13.82", "Si 5.12 10.79 14.05", "Si 7.30 2.83 14.55", "Si 7.44 6.73 14.68", "Si 4.36 12.85 14.89", "Si 5.13 1.94 14.93", "Si 2.05 13.02 14.93", "Si 5.13 6.94 15.06", "Si 5.22 9.27 15.77", "Si -1.92 9.93 16.03", "Si 1.32 0.34 16.12", "Si 1.17 4.07 16.15", "Si 1.29 8.05 16.20", "Si 8.47 3.04 16.52", "Si -1.00 7.86 16.53", "Si 8.51 0.60 16.60", "Si 1.27 11.95 16.91", "Si -1.08 11.85 17.04", "Si 4.47 2.16 17.21", "Si 2.15 2.20 17.23", "Si 4.39 5.99 17.24", "Si 2.01 6.01 17.28", "Si 2.00 9.82 17.67", "Si 4.33 9.72 17.86", "Si 5.18 0.17 18.30", "Si 5.20 4.04 18.37", "Si 7.52 3.84 18.51", "Si 7.51 0.07 18.56", "Si 7.52 7.70 18.70", "Si 5.13 7.70 18.74", "Si 5.19 11.51 19.17", "Si -1.89 11.65 19.20", "Si 1.26 2.00 19.45", "Si 1.28 5.84 19.59", "Si -1.08 5.73 19.66", "Si 8.32 1.95 19.66", "Si 1.22 9.61 19.93", "Si -1.13 9.56 19.97", "Si -1.12 13.50 20.43", "Si 1.23 13.48 20.49", "Si 4.40 3.82 20.64", "Si 2.05 3.85 20.66", "Si 2.02 7.62 20.96", "Si 4.38 7.56 20.99", "Si 2.01 11.39 21.29", "Si 4.37 11.35 21.35", "Si 5.18 1.83 21.68", "Si 7.54 1.76 21.81", "Si 7.55 5.57 21.89", "Si 5.18 5.59 21.99", "Si -1.91 9.39 22.18", "Si 5.16 9.36 22.30", "Si 5.18 13.21 22.59", "Si -1.90 13.27 22.61", "Si 1.27 3.67 22.90", "Si 8.34 3.63 22.95", "Si -1.12 7.41 23.14", "Si 1.24 7.44 23.23", "Si -1.12 11.20 23.44", "Si 1.24 11.19 23.52", "Si 2.03 1.63 23.79", "Si 4.39 1.64 23.90", "Si 4.40 5.44 24.24", "Si 2.04 5.46 24.25", "Si 4.37 9.19 24.54", "Si 2.02 9.21 24.60", "Si 2.04 13.07 24.70", "Si 4.40 13.04 24.76", "Si 7.55 3.45 25.13", "Si 5.19 3.46 25.23", "Si 7.51 7.24 25.34", "Si 5.15 7.24 25.60", "Si -1.92 10.98 25.62", "Si 5.16 11.05 25.76", "Si 8.31 1.40 25.95", "Si 1.25 1.43 25.97", "Si -1.11 5.30 26.33", "Si 1.25 5.28 26.51", "Si -1.10 8.99 26.64", "Si -1.10 12.86 26.70", "Si 1.23 12.87 26.87", "Si 1.24 9.02 26.90", "Si 2.09 3.21 27.28", "Si 4.41 3.32 27.48", "Si 4.39 7.10 27.92", "Si 4.36 10.91 27.98", "Si 2.01 7.01 28.02", "Si 2.02 10.96 28.06", "Si 7.39 1.17 28.08", "Si 5.07 1.17 28.16", "Si 7.54 5.12 28.50", "Si -1.98 12.55 28.78", "Si -1.84 8.77 28.85", "Si 5.19 5.12 28.95", "Si 5.23 9.02 29.08", "Si 5.14 12.80 29.08", "Si 8.29 3.01 29.11", "Si 1.16 2.73 29.34", "Si -1.02 10.69 29.85", "Si -1.16 6.79 29.98", "Si 1.92 0.67 30.18", "Si 1.16 11.58 30.22", "Si 4.24 0.50 30.23", "Si 1.15 6.58 30.36"]}, "notes_on_the_results": {"doubts": ["The grains are distorted even in their middles (an atom's neighbours lie up to 0.17 Å from their places), so the two boundaries interact. ", "Its other forms may differ from it only in their grains' thickness.", "In r²SCAN the cleaved cell is spin-polarised."]}, "run_times": ["search for the boundary's low forms, on Tersoff's potential for silicon (in LAMMPS) and the learned potential PET-MAD, 2 runs: 1,952 to 2,484 s each on 16 vCPUs (AMD EPYC).", "search for the boundary's low forms, on Kumagai's potential for silicon (in LAMMPS) and the learned potential PET-MAD, 2 runs: 1,934 to 2,500 s each on 16 vCPUs (AMD EPYC).", "r²SCAN relaxation of the bulk, in our DFT code (2 atoms): 4 s on 16 vCPUs (AMD EPYC).", "r²SCAN relaxation of one form of the boundary, with single points of it and of the perfect crystal, in our DFT code, 4 runs (190 to 192 atoms): 213 to 292 s each on 16 vCPUs (AMD EPYC 9755).", "r²SCAN single points of the bicrystal and the perfect crystal, in our DFT code, 3 runs (190 to 192 atoms): 92 to 213 s each on 32 vCPUs (AMD EPYC 9755, Intel Xeon).", "search for the weakest cut, on the learned potential PET-MAD (192 atoms): 236 s on 16 vCPUs (AMD EPYC).", "r²SCAN relaxation and single point of the cleaved cell, in our DFT code, 2 runs (192 atoms): 909 to 1,754 s each on 32 vCPUs (AMD EPYC 9755, Intel Xeon).", "HSE06 relaxation of the bulk, in our DFT code (2 atoms): 17 s on 16 vCPUs (AMD EPYC).", "HSE06 single points of the bicrystal and the perfect crystal, in our DFT code (192 atoms): 39 s on one H100.", "HSE06 single point of the cleaved cell, in our DFT code (192 atoms): 33 s on one H100.", "PBEsol relaxation of the bulk, in our DFT code (2 atoms): 4 s on 16 vCPUs (AMD EPYC).", "PBEsol single points of the bicrystal and the perfect crystal, in our DFT code (192 atoms): 99 s on 16 vCPUs (AMD EPYC).", "PBEsol single point of the cleaved cell, in our DFT code (192 atoms): 93 s on 32 vCPUs (Intel Xeon).", "search for the perfect crystal's weakest flat cut, on the learned potential PET-MAD (90 atoms): 50 s on 8 vCPUs (AMD EPYC).", "r²SCAN relaxation and single point of the cleaved cell, in our DFT code (90 atoms): 89 s on 16 vCPUs (AMD EPYC)."]}